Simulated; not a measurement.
{"property": "how strain changes a point defect's energies", "host": "monoclinic HfO2", "formula": "HfO2", "defect": "N on a site of O paired with S on a site of O", "symbol": "N_O–S_O", "method": "Plane-wave PAW DFT, in a supercell of 144 sites with one k-point away from Γ, Gaussian smearing of 0.01 eV and no symmetry, at 0 K and without vibrations, dispersion or spin–orbit coupling. Each charge starts from its own lowest site, structure and spin, which a search of many sites, rebonded shapes and random moves had found in r²SCAN and HSE06, without strain and with an older build. HSE06 relaxed the atoms to 0.005 eV/Å without strain, and to 0.01 at each strain of the series. DD-r²SCAN and r²SCAN each moved the atoms again, without strain. Each method has its own lattice and elastic constants, and its cutoff's middle is 510 eV in HSE06, 570 eV in DD-r²SCAN and 570 eV in r²SCAN. DD-r²SCAN is a dielectric-dependent global hybrid on r²SCAN, whose 22.0% of exact exchange is the inverse of r²SCAN's optical permittivity. Each relaxed cell was searched for lower electronic states. A strained one starts from the unstrained structure and magnetic order, so another form may come lower under strain. Dipoles come from the stress less the perfect supercell's, averaged over the defect's own symmetry. Charged formation energies have Kumagai and Oba's correction, with r²SCAN's static permittivity and its slope in the strain. Their dipoles take the band edge's own slope, in place of the program's estimated offset.", "known_error": "Against measurements, and as a share of their mean size, HSE06 missed the volumes of 12 dopants in Si, Ge, GaAs and diamond by 20% on average, the pressure shifts of 16 levels in Si, Ge, GaAs and InP by 19%, and the traceless dipoles of 6 defects in Si and diamond by 26%, with every clear sign right. Most of those levels' shifts are largely the band's own. No other host was checked, and so no oxide or nitride.", "definitions": "Strain and stress are positive in tension. The conventional cell's a lies along x and its b in the plane of x and y, and tensors are listed as xx, yy, zz, yz, xz and xy. The elastic dipole is minus the formation energy's slope in the strain, with the atoms' chemical potentials fixed. The relaxation volume is that energy's slope in the pressure, where 1 Å³ is 6.24 meV/GPa. It's the crystal's change of volume at a fixed number of sites. An atom's listed neighbours are only its nearest, and may leave out bonds that are over about a tenth longer. A charged defect's values depend on where its electrons go, and have the Fermi level tied to the valence band's top unless they name the conduction band. Where a strain splits either edge, dipoles and slopes take its mean, while the series takes the highest valence state and the lowest conduction one. Under biaxial strain the crystal is a film on the named plane with a free face, and under uniaxial stress a bar along the named direction with free sides, both by linear elasticity. The values hold only for the printed form and its copies under the host's symmetry. Any form on an unlike site or along an unlike bond wasn't strained, though it can lie close in energy and have slopes of the other sign.", "notes": ["By the search it can also take the charge +3, +5 and +7, at which it wasn't strained."], "host_crystal": {"space_group": "P2_1/c", "a_b_c_Å": {"HSE06": [5.127, 5.174, 5.302], "DD-r²SCAN": [5.102, 5.164, 5.274], "r²SCAN": [5.113, 5.182, 5.295]}, "β_in_HSE06_degrees": 99.6, "volume_per_atom_Å3": {"HSE06": 11.56, "DD-r²SCAN": 11.42, "r²SCAN": 11.53}, "bulk_modulus_GPa": {"HSE06": 209, "DD-r²SCAN": 202, "r²SCAN": 195}, "elastic_constants_in_HSE06_GPa": {"C11": 358, "C12": 180, "C13": 107, "C15": 45, "C22": 421, "C23": 174, "C25": -9, "C33": 305, "C35": 2, "C44": 97, "C46": -11, "C55": 101, "C66": 141}, "band_gap_eV": {"HSE06": 5.72, "DD-r²SCAN": 6.59, "r²SCAN": 4.59}, "gap_under_pressure_meV_per_GPa": {"HSE06": 0.4, "DD-r²SCAN": 7.8, "r²SCAN": 5.4}, "dipole_to_add_per_unit_charge_for_the_conduction_band_in_HSE06_eV": [0.9, 1.7, -2.1, 0.0, -2.7, 0.0]}, "states": [{"charge": 1, "net_spin_μB": 0, "structure_in_HSE06": {"point_group_within_0.1_Å": "1", "in_words": "One S lies between the sites, with 1 N at 1.71 Å and 2 Hf at 2.42 to 2.50 Å. One N has 1 S at 1.71 Å and 3 Hf at 2.11 to 2.21 Å, and lies on a site of O, which in the perfect crystal has 3 neighbours at a mean 2.08 Å. A site of O, which in the perfect crystal has 3 neighbours at a mean 2.08 Å, is empty, with 3 Hf at 2.24 to 2.32 Å from its middle.", "nearest_atoms_Å": ["S -0.02 -0.52 -0.01", "N -0.18 0.63 1.25", "Hf 1.53 1.81 1.64", "Hf -1.47 -0.87 2.09", "Hf -1.15 1.57 -0.49", "Hf -0.60 -0.87 -3.21", "Hf 2.17 -1.33 -0.91"]}, "Bader_charges_and_volumes_in_HSE06": "S -0.34 e and 17.4 Å³; N -1.47 e and 11.8 Å³; the perfect host's Hf +2.77 e and 9.8 Å³; the perfect host's O -1.39 e and 12.5 Å³", "elastic_dipole_eV": {"HSE06": [12.1, 17.7, 5.3, -2.3, 2.9, -3.0], "DD-r²SCAN": [12.5, 18.3, 4.8, -2.7, 3.1, -3.1], "r²SCAN": [12.4, 17.7, 5.0, -2.5, 2.9, -2.9]}, "relaxation_volume_Å3": {"HSE06": 6.9, "DD-r²SCAN": 6.3, "r²SCAN": 6.8}, "relaxation_volume_with_the_Fermi_level_at_the_conduction_band_Å3": {"HSE06": 7.0, "DD-r²SCAN": 7.6, "r²SCAN": 7.6}, "slopes_of_the_formation_energy": {"meV_per_%_of_biaxial_strain": {"(0 0 1)": {"HSE06": -240, "DD-r²SCAN": -254, "r²SCAN": -243}}, "meV_per_%_of_strain_under_uniaxial_stress": {"[1 0 0]": {"HSE06": -32, "DD-r²SCAN": -32, "r²SCAN": -34}}}}, {"charge": -1, "net_spin_μB": 0, "structure_in_HSE06": {"point_group_within_0.1_Å": "1", "in_words": "One S has 3 Hf at 2.38 to 2.54 Å, 4 O at 2.67 to 2.81 Å and 1 Hf at 3.06 Å, and lies 0.74 Å from a site of O, which in the perfect crystal has 3 neighbours at a mean 2.08 Å. One N has 4 Hf at 2.12 to 2.19 Å, and lies on a site of O, which in the perfect crystal has 4 neighbours at a mean 2.20 Å. The host's other largest moves are O by 0.40 Å and O by 0.34 Å.", "nearest_atoms_Å": ["S -1.55 -0.42 0.72", "N 1.55 0.40 -0.71", "Hf 0.70 -1.17 0.44", "Hf 0.89 1.85 -2.10", "Hf 3.09 -0.66 -1.72", "Hf 2.64 1.45 0.88", "Hf -2.62 1.68 0.99", "Hf -2.03 -0.74 -1.75", "O -0.56 -2.87 1.09", "O -3.61 0.47 -0.77", "O -1.90 1.07 3.02", "O -3.17 -2.32 -0.57", "Hf -2.88 -0.65 3.46"]}, "Bader_charges_and_volumes_in_HSE06": "S -1.17 e and 20.1 Å³; N -1.79 e and 13.5 Å³", "elastic_dipole_eV": {"HSE06": [15.4, 19.6, 0.3, 3.4, 2.3, -6.8], "DD-r²SCAN": [16.4, 19.7, 1.3, 3.4, 2.4, -7.0], "r²SCAN": [15.7, 19.1, 1.4, 3.2, 2.3, -6.6]}, "relaxation_volume_Å3": {"HSE06": 6.4, "DD-r²SCAN": 6.3, "r²SCAN": 6.5}, "relaxation_volume_with_the_Fermi_level_at_the_conduction_band_Å3": {"HSE06": 6.3, "DD-r²SCAN": 5.1, "r²SCAN": 5.7}, "slopes_of_the_formation_energy": {"meV_per_%_of_biaxial_strain": {"(0 0 1)": {"HSE06": -339, "DD-r²SCAN": -342, "r²SCAN": -327}}, "meV_per_%_of_strain_under_uniaxial_stress": {"[1 0 0]": {"HSE06": -67, "DD-r²SCAN": -71, "r²SCAN": -68}}}}], "levels": [{"transition": "(+1/-1)", "notes": ["These charges' lowest forms are different centres, on unlike sites, along unlike axes or with their parts exchanged. So this level and its shifts hold only if the defect can move from one to the other."], "above_the_valence_band_eV": {"HSE06": 2.93, "DD-r²SCAN": 3.34, "r²SCAN": 2.11}, "growth_of_its_distance_from_the_valence_band_meV_per_GPa": {"HSE06": -2, "DD-r²SCAN": 0, "r²SCAN": -1}, "growth_of_its_distance_from_the_conduction_band_meV_per_GPa": {"HSE06": 2, "DD-r²SCAN": 8, "r²SCAN": 6}}], "agreement_of_the_methods": "Each of the defect's volumes and slopes has 3 methods. Of the 9 that aren't close to zero, they agree on every sign, and their range is a median 7% of the largest size.", "series_in_HSE06": {"hydrostatic_pressure": {"volume_change_%": [-1.5, 0.0, 1.5], "pressure_GPa": [3.05, 0.0, -3.16], "band_gap_eV": [5.732, 5.718, 5.723], "charge_+1": {"change_in_formation_energy_meV": [129, 0, -144], "the_same_at_the_conduction_band_meV": [143, 0, -139], "mean_distance_from_S_to_its_1_nearest_N_Å": [1.709, 1.71, 1.712], "mean_distance_from_N_to_its_1_nearest_S_Å": [1.709, 1.71, 1.712]}, "charge_-1": {"change_in_formation_energy_meV": [126, 0, -128], "mean_distance_from_S_to_its_3_nearest_Hf_Å": [2.436, 2.434, 2.43], "mean_distance_from_N_to_its_4_nearest_Hf_Å": [2.128, 2.138, 2.148]}, "(+1/-1)_between_different_centres_above_the_valence_band_eV": [2.931, 2.933, 2.941]}, "biaxial_strain_on_(0 0 1)": {"strain_%": [-2.0, -1.0, 0.0, 1.0, 2.0], "stress_GPa": [-8.91, -4.41, 0.0, 4.24, 8.28], "volume_change_per_unit_strain": 1.08, "band_gap_eV": [5.882, 5.782, 5.718, 5.67, 5.63], "rise_of_the_valence_top_beyond_its_mean_slope_meV": [-37, -8, 0, -7, -28], "charge_+1": {"change_in_formation_energy_meV": [479, 239, 0, -241, -484], "the_same_at_the_conduction_band_meV": [643, 303, 0, -289, -573], "mean_distance_from_S_to_its_1_nearest_N_Å": [1.701, 1.706, 1.71, 1.715, 1.719], "mean_distance_from_N_to_its_1_nearest_S_Å": [1.701, 1.706, 1.71, 1.715, 1.719]}, "charge_-1": {"change_in_formation_energy_meV": [749, 354, 0, -325, -628], "mean_distance_from_S_to_its_3_nearest_Hf_Å": [2.414, 2.424, 2.434, 2.444, 2.454], "mean_distance_from_N_to_its_4_nearest_Hf_Å": [2.13, 2.134, 2.138, 2.142, 2.146]}, "(+1/-1)_between_different_centres_above_the_valence_band_eV": [3.068, 2.99, 2.933, 2.89, 2.861]}, "uniaxial_stress_along_[1 0 0]": {"strain_%": [-1.0, 0.0, 1.0], "stress_GPa": [-2.48, 0.0, 2.59], "volume_change_per_unit_strain": 0.49, "band_gap_eV": [5.737, 5.718, 5.7], "charge_+1": {"change_in_formation_energy_meV": [31, 0, -34], "the_same_at_the_conduction_band_meV": [50, 0, -53], "mean_distance_from_S_to_its_1_nearest_N_Å": [1.71, 1.71, 1.711], "mean_distance_from_N_to_its_1_nearest_S_Å": [1.71, 1.71, 1.711]}, "charge_-1": {"change_in_formation_energy_meV": [65, 0, -69], "mean_distance_from_S_to_its_3_nearest_Hf_Å": [2.436, 2.434, 2.432], "mean_distance_from_N_to_its_4_nearest_Hf_Å": [2.137, 2.138, 2.139]}, "(+1/-1)_between_different_centres_above_the_valence_band_eV": [2.95, 2.933, 2.915]}}, "run_times": ["HSE06 relaxation and search for lower states of the perfect supercell, in the DFT code (144 atoms): 42 s on one H200.", "HSE06 relaxation and search for lower states, in the DFT code, 2 runs (144 atoms): 44 to 45 s each on one H100.", "HSE06 relaxations and searches for lower states under strain of the perfect supercell, in the DFT code, 2 runs (144 atoms): 76 to 92 s each on one H200.", "HSE06 relaxations and searches for lower states under strain of the perfect supercell, in the DFT code (144 atoms): 138 s on one H100.", "HSE06 relaxations and searches for lower states under strain, in the DFT code, 2 runs (144 atoms): 298 to 320 s each on one H100.", "DD-r²SCAN relaxation and search for lower states of the perfect supercell, in the DFT code (144 atoms): 56 s on one H200.", "DD-r²SCAN relaxation and search for lower states, in the DFT code, 2 runs (144 atoms): 64 to 75 s each on one H100.", "r²SCAN relaxation and search for lower states of the perfect supercell, in the DFT code (144 atoms): 178 s on 16 vCPUs (AMD EPYC).", "r²SCAN relaxation and search for lower states, in the DFT code, 2 runs (144 atoms): 264 to 299 s each on 16 vCPUs (AMD EPYC 9755, Intel Xeon 6975P-C)."]}